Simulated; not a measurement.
{"property": "how strain changes a point defect's energies", "host": "4H-SiC", "formula": "SiC", "defect": "B on a site of C", "symbol": "B_C", "method": "Plane-wave PAW DFT, in a supercell of 400 sites with one k-point at Γ, Gaussian smearing of 0.01 eV and no symmetry, at 0 K and without vibrations, dispersion or spin–orbit coupling. Each charge starts from its own lowest site, structure and spin, which a search of many sites, rebonded shapes and random moves had found in r²SCAN and HSE06, without strain and with an older build. HSE06 relaxed the atoms to 0.005 eV/Å without strain, and to 0.01 at each strain of the series. DD-r²SCAN and r²SCAN each moved the atoms again, without strain. Each method has its own lattice and elastic constants, and its cutoff's middle is 390 eV in HSE06, 450 eV in DD-r²SCAN and 450 eV in r²SCAN. DD-r²SCAN is a dielectric-dependent global hybrid on r²SCAN, whose 15.1% of exact exchange is the inverse of r²SCAN's optical permittivity. G₀W₀ gives only the slope of the host's gap, on r²SCAN's orbitals and lattice and among 6×6×2 k-points. Each relaxed cell was searched for lower electronic states, with an open shell's net spin held. A strained one starts from the unstrained structure and magnetic order, so another form may come lower under strain. Dipoles come from the stress less the perfect supercell's, averaged over the defect's own symmetry. Charged formation energies have Kumagai and Oba's correction, with r²SCAN's static permittivity and its slope in the strain. Their dipoles take the band edge's own slope, in place of the program's estimated offset.", "known_error": "Against measurements, and as a share of their mean size, HSE06 missed the volumes of 12 dopants in Si, Ge, GaAs and diamond by 20% on average, the pressure shifts of 16 levels in Si, Ge, GaAs and InP by 19%, and the traceless dipoles of 6 defects in Si and diamond by 26%, with every clear sign right. Most of those levels' shifts are largely the band's own. No other host was checked, and so no oxide or nitride.", "definitions": "Strain and stress are positive in tension. The conventional cell's a lies along x and its b in the plane of x and y, and tensors are listed as xx, yy, zz, yz, xz and xy. The elastic dipole is minus the formation energy's slope in the strain, with the atoms' chemical potentials fixed. The relaxation volume is that energy's slope in the pressure, where 1 Å³ is 6.24 meV/GPa. It's the crystal's change of volume at a fixed number of sites. An atom's listed neighbours are only its nearest, and may leave out bonds that are over about a tenth longer. A charged defect's values depend on where its electrons go, and have the Fermi level tied to the valence band's top unless they name the conduction band. Where a strain splits either edge, dipoles and slopes take its mean, while the series takes the highest valence state and the lowest conduction one. Under biaxial strain the crystal is a film on the named plane with a free face, and under uniaxial stress a bar along the named direction with free sides, both by linear elasticity. Slopes are for the printed orientation under each equivalent plane or direction. The series takes at each sign the one that lowers the energy most, as if the defect could turn. Each charge is oriented and turned by itself, so the difference of two charges' printed slopes needn't be a level's. The values hold only for the printed form and its copies under the host's symmetry. Any form on an unlike site or along an unlike bond (basal instead of along c, or the reverse) wasn't strained, though it can lie close in energy and have slopes of the other sign.", "notes": [], "host_crystal": {"space_group": "P6_3mc", "a_b_c_Å": {"HSE06": [3.073, 3.073, 10.056], "DD-r²SCAN": [3.069, 3.069, 10.048], "r²SCAN": [3.078, 3.078, 10.077]}, "volume_per_atom_Å3": {"HSE06": 10.28, "DD-r²SCAN": 10.25, "r²SCAN": 10.33}, "bulk_modulus_GPa": {"HSE06": 233, "DD-r²SCAN": 235, "r²SCAN": 227}, "elastic_constants_in_HSE06_GPa": {"C11": 528, "C12": 115, "C13": 58, "C33": 577, "C44": 171, "C66": 207}, "band_gap_eV": {"HSE06": 3.15, "DD-r²SCAN": 3.51, "r²SCAN": 2.61}, "gap_under_pressure_meV_per_GPa": {"HSE06": 2.4, "DD-r²SCAN": 3.0, "r²SCAN": 2.2, "G₀W₀": 4.4}, "dipole_to_add_per_unit_charge_for_the_conduction_band_in_HSE06_eV": [-2.6, -2.6, 6.7, 0.0, 0.0, 0.0]}, "states": [{"charge": 1, "net_spin_μB": 2, "structure_in_HSE06": {"point_group_within_0.04_Å": "3m", "in_words": "One B has 4 Si at 1.93 to 2.01 Å, and lies on a site of C, which in the perfect crystal has 4 neighbours at a mean 1.88 Å. The largest moments, in μB, are 0.44 on B, 0.13 on Si, 0.13 on Si and 0.13 on Si.", "nearest_atoms_Å": ["B 0.00 0.00 0.00", "Si 0.00 0.00 -1.93", "Si 0.00 1.86 0.75", "Si 1.61 -0.93 0.75", "Si -1.61 -0.93 0.75"]}, "Bader_charges_and_volumes_in_HSE06": "B -2.17 e and 16.2 Å³; the perfect host's C -2.87 e and 16.3 Å³; the perfect host's Si +2.87 e and 4.3 Å³", "elastic_dipole_eV": {"HSE06": [5.0, 5.0, 10.2, 0.0, 0.0, 0.0], "DD-r²SCAN": [5.1, 5.1, 10.4, 0.0, 0.0, 0.0], "r²SCAN": [5.2, 5.2, 9.9, 0.0, 0.0, 0.0]}, "relaxation_volume_Å3": {"HSE06": 4.7, "DD-r²SCAN": 4.7, "r²SCAN": 4.8}, "relaxation_volume_with_the_Fermi_level_at_the_conduction_band_Å3": {"HSE06": 5.0, "DD-r²SCAN": 5.2, "r²SCAN": 5.1}, "slopes_of_the_formation_energy": {"meV_per_%_of_biaxial_strain": {"(0 0 1)": {"HSE06": -79, "DD-r²SCAN": -83, "r²SCAN": -86}}, "meV_per_%_of_strain_under_uniaxial_stress": {"[1 0 0], [1 1 0], [0 1 0]": {"HSE06": -31, "DD-r²SCAN": -33, "r²SCAN": -34}}}}, {"charge": 0, "net_spin_μB": 1, "structure_in_HSE06": {"point_group_within_0.04_Å": "1", "in_words": "One B has 4 Si at 1.92 to 2.00 Å, and lies on a site of C, which in the perfect crystal has 4 neighbours at a mean 1.88 Å. The largest moments, in μB, are 0.24 on B and 0.12 on Si.", "nearest_atoms_Å": ["B 0.00 0.00 0.00", "Si -1.57 -0.87 0.68", "Si 0.03 0.04 -1.92", "Si 1.63 -0.83 0.70", "Si 0.06 1.87 0.70"]}, "Bader_charges_and_volumes_in_HSE06": "B -2.49 e and 16.6 Å³", "elastic_dipole_eV": {"HSE06": [8.6, 2.1, 10.0, -0.3, 0.1, 3.2], "DD-r²SCAN": [7.9, 3.0, 10.3, 0.0, 0.0, 4.2], "r²SCAN": [8.6, 2.0, 9.9, -0.2, 0.0, 2.9]}, "relaxation_volume_Å3": {"HSE06": 4.8, "DD-r²SCAN": 4.8, "r²SCAN": 4.8}, "slopes_of_the_formation_energy": {"meV_per_%_of_biaxial_strain": {"(0 0 1)": {"HSE06": -87, "DD-r²SCAN": -90, "r²SCAN": -89}}, "meV_per_%_of_strain_under_uniaxial_stress": {"[1 0 0]": {"HSE06": -74, "DD-r²SCAN": -65, "r²SCAN": -75}, "[1 1 0]": {"HSE06": -48, "DD-r²SCAN": -65, "r²SCAN": -46}, "[0 1 0]": {"HSE06": 19, "DD-r²SCAN": 22, "r²SCAN": 15}}}}, {"charge": -1, "net_spin_μB": 0, "structure_in_HSE06": {"point_group_within_0.1_Å": "3m", "in_words": "One B has 4 Si at 1.90 to 1.91 Å, and lies on a site of C, which in the perfect crystal has 4 neighbours at a mean 1.88 Å.", "nearest_atoms_Å": ["B 0.00 0.00 0.00", "Si -1.56 -0.90 0.63", "Si 0.00 1.80 0.63", "Si 1.56 -0.90 0.63", "Si 0.00 0.00 -1.91"]}, "Bader_charges_and_volumes_in_HSE06": "B -2.88 e and 17.1 Å³", "elastic_dipole_eV": {"HSE06": [6.3, 6.3, 10.2, 0.0, 0.0, 0.0], "DD-r²SCAN": [6.4, 6.4, 10.5, 0.0, 0.0, 0.0], "r²SCAN": [6.0, 6.0, 10.1, 0.0, 0.0, 0.0]}, "relaxation_volume_Å3": {"HSE06": 5.2, "DD-r²SCAN": 5.3, "r²SCAN": 5.2}, "relaxation_volume_with_the_Fermi_level_at_the_conduction_band_Å3": {"HSE06": 4.9, "DD-r²SCAN": 4.8, "r²SCAN": 4.9}, "slopes_of_the_formation_energy": {"meV_per_%_of_biaxial_strain": {"(0 0 1)": {"HSE06": -105, "DD-r²SCAN": -109, "r²SCAN": -102}}, "meV_per_%_of_strain_under_uniaxial_stress": {"[1 0 0], [1 1 0], [0 1 0]": {"HSE06": -41, "DD-r²SCAN": -43, "r²SCAN": -41}}}}], "levels": [{"transition": "(+1/0)", "above_the_valence_band_eV": {"HSE06": 0.18, "DD-r²SCAN": 0.32, "r²SCAN": 0.02}, "growth_of_its_distance_from_the_valence_band_meV_per_GPa": {"HSE06": 1, "DD-r²SCAN": 1, "r²SCAN": 0}, "growth_of_its_distance_from_the_conduction_band_meV_per_GPa": {"HSE06": 2, "DD-r²SCAN": 2, "r²SCAN": 2}}, {"transition": "(0/-1)", "above_the_valence_band_eV": {"HSE06": 0.67, "DD-r²SCAN": 0.83, "r²SCAN": 0.43}, "growth_of_its_distance_from_the_valence_band_meV_per_GPa": {"HSE06": 3, "DD-r²SCAN": 3, "r²SCAN": 2}, "growth_of_its_distance_from_the_conduction_band_meV_per_GPa": {"HSE06": -1, "DD-r²SCAN": 0, "r²SCAN": 0}}], "agreement_of_the_methods": "Each of the defect's volumes and slopes has 3 methods. Of the 13 that aren't close to zero, they agree on every sign, and their range is a median 6% of the largest size.", "series_in_HSE06": {"hydrostatic_pressure": {"volume_change_%": [-1.5, 0.0, 1.5], "pressure_GPa": [3.6, 0.0, -3.38], "band_gap_eV": [3.154, 3.146, 3.137], "charge_+1": {"change_in_formation_energy_meV": [102, 0, -101], "the_same_at_the_conduction_band_meV": [110, 0, -110], "mean_distance_from_B_to_its_4_nearest_Si_Å": [1.978, 1.989, 2.0]}, "charge_0": {"change_in_formation_energy_meV": [104, 0, -104], "mean_distance_from_B_to_its_4_nearest_Si_Å": [1.939, 1.95, 1.96]}, "charge_-1": {"change_in_formation_energy_meV": [114, 0, -113], "mean_distance_from_B_to_its_4_nearest_Si_Å": [1.896, 1.905, 1.915]}, "(+1/0)_above_the_valence_band_eV": [0.18, 0.178, 0.175], "(0/-1)_above_the_valence_band_eV": [0.682, 0.672, 0.662]}, "biaxial_strain_on_(0 0 1)": {"strain_%": [-2.0, -1.0, 0.0, 1.0, 2.0], "stress_GPa": [-13.71, -6.58, 0.0, 6.06, 11.62], "volume_change_per_unit_strain": 1.8, "band_gap_eV": [2.986, 3.073, 3.146, 3.145, 3.042], "rise_of_the_valence_top_beyond_its_mean_slope_meV": [14, 3, 0, 62, 158], "charge_+1": {"change_in_formation_energy_meV": [146, 77, 0, -24, -25], "the_same_at_the_conduction_band_meV": [-13, 4, 0, -25, -129], "mean_distance_from_B_to_its_4_nearest_Si_Å": [1.963, 1.976, 1.989, 2.002, 2.016]}, "charge_0": {"change_in_formation_energy_meV": [159, 83, 0, -95, -244], "mean_distance_from_B_to_its_4_nearest_Si_Å": [1.925, 1.937, 1.95, 1.965, 1.979]}, "charge_-1": {"change_in_formation_energy_meV": [195, 102, 0, -167, -366], "mean_distance_from_B_to_its_4_nearest_Si_Å": [1.882, 1.894, 1.905, 1.917, 1.929]}, "(+1/0)_above_the_valence_band_eV": [0.19, 0.184, 0.178, 0.106, -0.042], "notes": ["At +2%, (+1/0) lies in the valence band, so the charge +1 isn't stable in the gap there, though the supercell holds it."], "(0/-1)_above_the_valence_band_eV": [0.708, 0.69, 0.672, 0.6, 0.55]}, "uniaxial_stress_along_[1 0 0]_unless_another_is_named": {"strain_%": [-1.0, 0.0, 1.0], "stress_GPa": [-5.12, 0.0, 4.87], "volume_change_per_unit_strain": 0.71, "band_gap_eV": [3.04, 3.146, 3.068], "rise_of_the_valence_top_beyond_its_mean_slope_meV": [55, 0, 50], "charge_+1": {"change_in_formation_energy_meV": [81, 0, 13], "the_same_at_the_conduction_band_meV": [-25, 0, -65], "mean_distance_from_B_to_its_4_nearest_Si_Å": [1.984, 1.989, 1.994]}, "charge_0": {"direction": ["[0 1 0]", null, "[1 0 0]"], "change_in_formation_energy_meV": [-29, 0, -82], "mean_distance_from_B_to_its_4_nearest_Si_Å": [1.945, 1.95, 1.955]}, "charge_-1": {"change_in_formation_energy_meV": [-14, 0, -91], "mean_distance_from_B_to_its_4_nearest_Si_Å": [1.901, 1.905, 1.91]}, "(+1/0)_above_the_valence_band_eV": [0.068, 0.178, 0.083], "(0/-1)_above_the_valence_band_eV": [0.687, 0.672, 0.663]}}, "run_times": ["HSE06 relaxation and search for lower states of the perfect supercell, in the DFT code (400 atoms): 36 s on one H200.", "HSE06 relaxation and search for lower states, in the DFT code, 3 runs (400 atoms): 36 to 42 s each on one H200.", "HSE06 relaxations and searches for lower states under strain of the perfect supercell, in the DFT code, 4 runs (400 atoms): 63 to 113 s each on one H200.", "HSE06 relaxations and searches for lower states under strain, in the DFT code, 3 runs (400 atoms): 216 to 299 s each on one H200.", "DD-r²SCAN relaxation and search for lower states of the perfect supercell, in the DFT code (400 atoms): 45 s on one H100.", "DD-r²SCAN relaxation and search for lower states, in the DFT code, 3 runs (400 atoms): 44 to 85 s each on one H200.", "r²SCAN relaxation and search for lower states of the perfect supercell, in the DFT code (400 atoms): 122 s on 16 vCPUs (AMD EPYC).", "r²SCAN relaxation and search for lower states, in the DFT code, 3 runs (400 atoms): 91 to 206 s each on 16 vCPUs (AMD EPYC)."]}